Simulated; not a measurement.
{"formula": "Sr2Ru7O18", "space_group": "P-1", "property": "infrared spectrum", "method": {"name": "PBEsol+U (U = 3.5 eV on Ru), from the harmonic vibrations at Γ and the Born charges", "program": "dft", "known_error": "In our tests of r²SCAN on 200 measured infrared and Raman lines of 41 crystals, half of the frequencies were within 1.6% and nine in ten within 7%, soft ones worst, but no intensity was compared with a measurement; none of those tests was on a magnet or was in PBEsol+U."}, "notes": ["By symmetry, the optical modes are 39Ag, seen in Raman spectra alone; and 39Au, seen in infrared spectra alone.", "Only a few kinds of bond are examined in naming a mode's motion, so it may also stretch others.", "The lines are at their harmonic, transverse frequencies. Stability away from Γ wasn't calculated. Intensities are areas, averaged over directions and for a mole of the formula as it's written. A relative one has the largest as 100, and is null where symmetry forbids the line. Only the main shares of the kinetic energy are given.", "The remaining notes are on the crystal's structure and ground state.", "r²SCAN can choose the wrong magnetic order, or give one to a crystal that really has none."], "caution": "Some of these results are doubtful; see the notes after them.", "structure": {"cell": {"a": 6.665, "b": 7.048, "c": 7.538, "alpha": 92.39, "beta": 95.24, "gamma": 115.94}, "sites": [["Sr", "2i", 0.3148, 0.6826, 0.1046], ["Ru", "1a", 0, 0, 0], ["Ru", "2i", 0.1702, 0.3813, 0.6955], ["Ru", "2i", 0.2056, 0.8781, 0.6891], ["Ru", "2i", 0.387, 0.2803, 0.3831], ["O", "2i", 0.0637, 0.2723, 0.916], ["O", "2i", 0.0911, 0.7616, 0.4537], ["O", "2i", 0.0917, 0.1295, 0.2508], ["O", "2i", 0.1043, 0.6058, 0.7832], ["O", "2i", 0.2831, 0.1682, 0.6099], ["O", "2i", 0.287, 0.0111, 0.9305], ["O", "2i", 0.32, 0.5159, 0.4769], ["O", "2i", 0.4835, 0.5509, 0.8109], ["O", "2i", 0.4969, 0.0838, 0.3238]], "relaxed_in": "r²SCAN", "starting_structure": "a guess, made by putting other elements into another crystal's structure, and relaxing or resizing it with learned potentials"}, "values": {"infrared_active_lines": 39, "strongest_line_cm-1": 572, "its_intensity_km_per_mol": 3678, "total_intensity_km_per_mol": 33243, "highest_polar_longitudinal_frequency_cm-1": 777, "lines": [{"frequency_cm-1": 74, "symmetry": "Ag", "relative_intensity": null, "raman_active": true, "kinetic_energy": "Sr 95%"}, {"frequency_cm-1": 77, "symmetry": "Au", "relative_intensity": 7, "raman_active": false, "kinetic_energy": "Sr 82%"}, {"frequency_cm-1": 82, "symmetry": "Au", "relative_intensity": 7, "raman_active": false, "kinetic_energy": "Sr 82%"}, {"frequency_cm-1": 85, "symmetry": "Ag", "relative_intensity": null, "raman_active": true, "kinetic_energy": "Sr 95%"}, {"frequency_cm-1": 109, "symmetry": "Au", "relative_intensity": 8, "raman_active": false, "kinetic_energy": "Sr 76%"}, {"frequency_cm-1": 116, "symmetry": "Ag", "relative_intensity": null, "raman_active": true, "kinetic_energy": "Sr 90%"}, {"frequency_cm-1": 123, "symmetry": "Ag", "relative_intensity": null, "raman_active": true, "kinetic_energy": "Ru 65%, O 32%"}, {"frequency_cm-1": 140, "symmetry": "Ag", "relative_intensity": null, "raman_active": true, "kinetic_energy": "Ru 76%, O 22%"}, {"frequency_cm-1": 153, "symmetry": "Au", "relative_intensity": 2, "raman_active": false, "kinetic_energy": "Ru 76%, O 21%"}, {"frequency_cm-1": 156, "symmetry": "Ag", "relative_intensity": null, "raman_active": true, "kinetic_energy": "Ru 75%, O 21%"}, {"frequency_cm-1": 159, "symmetry": "Au", "relative_intensity": 2, "raman_active": false, "kinetic_energy": "Ru 74%, O 26%"}, {"frequency_cm-1": 173, "symmetry": "Au", "relative_intensity": 3, "raman_active": false, "kinetic_energy": "Ru 78%, O 21%"}, {"frequency_cm-1": 174, "symmetry": "Ag", "relative_intensity": null, "raman_active": true, "kinetic_energy": "Ru 65%, O 33%"}, {"frequency_cm-1": 184, "symmetry": "Ag", "relative_intensity": null, "raman_active": true, "kinetic_energy": "Ru 52%, O 46%"}, {"frequency_cm-1": 192, "symmetry": "Au", "relative_intensity": 2, "raman_active": false, "kinetic_energy": "Ru 71%, O 26%"}, {"frequency_cm-1": 195, "symmetry": "Ag", "relative_intensity": null, "raman_active": true, "kinetic_energy": "Ru 57%, O 42%"}, {"frequency_cm-1": 214, "symmetry": "Au", "relative_intensity": 3, "raman_active": false, "kinetic_energy": "Ru 63%, O 36%"}, {"frequency_cm-1": 217, "symmetry": "Ag", "relative_intensity": null, "raman_active": true, "kinetic_energy": "Ru 58%, O 42%"}, {"frequency_cm-1": 226, "symmetry": "Ag", "relative_intensity": null, "raman_active": true, "kinetic_energy": "Ru 51%, O 48%"}, {"frequency_cm-1": 226, "symmetry": "Au", "relative_intensity": 1, "raman_active": false, "kinetic_energy": "O 59%, Ru 39%"}, {"frequency_cm-1": 233, "symmetry": "Au", "relative_intensity": 3, "raman_active": false, "kinetic_energy": "Ru 58%, O 42%"}, {"frequency_cm-1": 237, "symmetry": "Ag", "relative_intensity": null, "raman_active": true, "kinetic_energy": "O 71%, Ru 29%"}, {"frequency_cm-1": 248, "symmetry": "Au", "relative_intensity": 4, "raman_active": false, "kinetic_energy": "Ru 66%, O 33%"}, {"frequency_cm-1": 249, "symmetry": "Ag", "relative_intensity": null, "raman_active": true, "kinetic_energy": "O 70%, Ru 29%"}, {"frequency_cm-1": 273, "symmetry": "Au", "relative_intensity": 2, "raman_active": false, "kinetic_energy": "O 67%, Ru 33%"}, {"frequency_cm-1": 275, "symmetry": "Ag", "relative_intensity": null, "raman_active": true, "kinetic_energy": "O 50%, Ru 50%"}, {"frequency_cm-1": 283, "symmetry": "Au", "relative_intensity": 5, "raman_active": false, "kinetic_energy": "O 57%, Ru 42%"}, {"frequency_cm-1": 289, "symmetry": "Ag", "relative_intensity": null, "raman_active": true, "kinetic_energy": "O 68%, Ru 32%"}, {"frequency_cm-1": 295, "symmetry": "Au", "relative_intensity": 1, "raman_active": false, "kinetic_energy": "O 50%, Ru 50%"}, {"frequency_cm-1": 307, "symmetry": "Ag", "relative_intensity": null, "raman_active": true, "kinetic_energy": "O 85%"}, {"frequency_cm-1": 308, "symmetry": "Au", "relative_intensity": 0, "raman_active": false, "kinetic_energy": "O 88%"}, {"frequency_cm-1": 313, "symmetry": "Au", "relative_intensity": 8, "raman_active": false, "kinetic_energy": "O 75%, Ru 24%"}, {"frequency_cm-1": 325, "symmetry": "Ag", "relative_intensity": null, "raman_active": true, "kinetic_energy": "O 93%"}, {"frequency_cm-1": 326, "symmetry": "Au", "relative_intensity": 9, "raman_active": false, "kinetic_energy": "O 83%, Ru 17%"}, {"frequency_cm-1": 351, "symmetry": "Au", "relative_intensity": 16, "raman_active": false, "kinetic_energy": "O 71%, Ru 28%"}, {"frequency_cm-1": 365, "symmetry": "Ag", "relative_intensity": null, "raman_active": true, "kinetic_energy": "O 73%, Ru 26%"}, {"frequency_cm-1": 371, "symmetry": "Au", "relative_intensity": 11, "raman_active": false, "kinetic_energy": "O 82%, Ru 18%"}, {"frequency_cm-1": 377, "symmetry": "Ag", "relative_intensity": null, "raman_active": true, "kinetic_energy": "O 92%"}, {"frequency_cm-1": 380, "symmetry": "Au", "relative_intensity": 35, "raman_active": false, "kinetic_energy": "O 81%, Ru 19%"}, {"frequency_cm-1": 387, "symmetry": "Ag", "relative_intensity": null, "raman_active": true, "kinetic_energy": "O 66%, Ru 34%"}, {"frequency_cm-1": 390, "symmetry": "Ag", "relative_intensity": null, "raman_active": true, "kinetic_energy": "O 83%, Ru 17%"}, {"frequency_cm-1": 399, "symmetry": "Au", "relative_intensity": 14, "raman_active": false, "kinetic_energy": "O 72%, Ru 28%"}, {"frequency_cm-1": 408, "symmetry": "Ag", "relative_intensity": null, "raman_active": true, "kinetic_energy": "O 89%"}, {"frequency_cm-1": 423, "symmetry": "Ag", "relative_intensity": null, "raman_active": true, "kinetic_energy": "O 81%, Ru 19%"}, {"frequency_cm-1": 432, "symmetry": "Au", "relative_intensity": 21, "raman_active": false, "kinetic_energy": "O 84%, Ru 15%"}, {"frequency_cm-1": 441, "symmetry": "Au", "relative_intensity": 21, "raman_active": false, "kinetic_energy": "O 85%, Ru 15%"}, {"frequency_cm-1": 454, "symmetry": "Ag", "relative_intensity": null, "raman_active": true, "kinetic_energy": "O 89%", "motion": "stretches Ru–O"}, {"frequency_cm-1": 470, "symmetry": "Ag", "relative_intensity": null, "raman_active": true, "kinetic_energy": "O 92%", "motion": "stretches Ru–O"}, {"frequency_cm-1": 473, "symmetry": "Au", "relative_intensity": 17, "raman_active": false, "kinetic_energy": "O 88%", "motion": "stretches Ru–O"}, {"frequency_cm-1": 475, "symmetry": "Au", "relative_intensity": 3, "raman_active": false, "kinetic_energy": "O 89%", "motion": "stretches Ru–O"}, {"frequency_cm-1": 487, "symmetry": "Ag", "relative_intensity": null, "raman_active": true, "kinetic_energy": "O 87%", "motion": "stretches Ru–O"}, {"frequency_cm-1": 490, "symmetry": "Au", "relative_intensity": 27, "raman_active": false, "kinetic_energy": "O 89%", "motion": "stretches Ru–O"}, {"frequency_cm-1": 494, "symmetry": "Au", "relative_intensity": 59, "raman_active": false, "kinetic_energy": "O 85%, Ru 15%", "motion": "stretches Ru–O"}, {"frequency_cm-1": 496, "symmetry": "Au", "relative_intensity": 41, "raman_active": false, "kinetic_energy": "O 79%, Ru 20%", "motion": "stretches Ru–O"}, {"frequency_cm-1": 504, "symmetry": "Au", "relative_intensity": 79, "raman_active": false, "kinetic_energy": "O 86%", "motion": "stretches Ru–O"}, {"frequency_cm-1": 505, "symmetry": "Ag", "relative_intensity": null, "raman_active": true, "kinetic_energy": "O 93%", "motion": "stretches Ru–O"}, {"frequency_cm-1": 511, "symmetry": "Au", "relative_intensity": 69, "raman_active": false, "kinetic_energy": "O 90%", "motion": "stretches Ru–O"}, {"frequency_cm-1": 518, "symmetry": "Ag", "relative_intensity": null, "raman_active": true, "kinetic_energy": "O 95%", "motion": "stretches Ru–O"}, {"frequency_cm-1": 526, "symmetry": "Ag", "relative_intensity": null, "raman_active": true, "kinetic_energy": "O 97%", "motion": "stretches Ru–O"}, {"frequency_cm-1": 532, "symmetry": "Au", "relative_intensity": 4, "raman_active": false, "kinetic_energy": "O 89%", "motion": "stretches Ru–O"}, {"frequency_cm-1": 532, "symmetry": "Ag", "relative_intensity": null, "raman_active": true, "kinetic_energy": "O 87%", "motion": "stretches Ru–O"}, {"frequency_cm-1": 553, "symmetry": "Ag", "relative_intensity": null, "raman_active": true, "kinetic_energy": "O 94%", "motion": "stretches Ru–O"}, {"frequency_cm-1": 553, "symmetry": "Au", "relative_intensity": 34, "raman_active": false, "kinetic_energy": "O 88%", "motion": "stretches Ru–O"}, {"frequency_cm-1": 572, "symmetry": "Au", "relative_intensity": 100, "raman_active": false, "kinetic_energy": "O 88%", "motion": "stretches Ru–O"}, {"frequency_cm-1": 578, "symmetry": "Ag", "relative_intensity": null, "raman_active": true, "kinetic_energy": "O 90%", "motion": "stretches Ru–O"}, {"frequency_cm-1": 601, "symmetry": "Ag", "relative_intensity": null, "raman_active": true, "kinetic_energy": "O 87%", "motion": "stretches Ru–O"}, {"frequency_cm-1": 619, "symmetry": "Au", "relative_intensity": 89, "raman_active": false, "kinetic_energy": "O 93%", "motion": "stretches Ru–O"}, {"frequency_cm-1": 625, "symmetry": "Ag", "relative_intensity": null, "raman_active": true, "kinetic_energy": "O 94%", "motion": "stretches Ru–O"}, {"frequency_cm-1": 641, "symmetry": "Au", "relative_intensity": 65, "raman_active": false, "kinetic_energy": "O 94%", "motion": "stretches Ru–O"}, {"frequency_cm-1": 646, "symmetry": "Ag", "relative_intensity": null, "raman_active": true, "kinetic_energy": "O 97%", "motion": "stretches Ru–O"}, {"frequency_cm-1": 651, "symmetry": "Au", "relative_intensity": 72, "raman_active": false, "kinetic_energy": "O 94%", "motion": "stretches Ru–O"}, {"frequency_cm-1": 664, "symmetry": "Ag", "relative_intensity": null, "raman_active": true, "kinetic_energy": "O 96%", "motion": "stretches Ru–O"}, {"frequency_cm-1": 685, "symmetry": "Au", "relative_intensity": 29, "raman_active": false, "kinetic_energy": "O 97%", "motion": "stretches Ru–O"}, {"frequency_cm-1": 708, "symmetry": "Ag", "relative_intensity": null, "raman_active": true, "kinetic_energy": "O 97%", "motion": "stretches Ru–O"}, {"frequency_cm-1": 715, "symmetry": "Au", "relative_intensity": 16, "raman_active": false, "kinetic_energy": "O 98%", "motion": "stretches Ru–O"}, {"frequency_cm-1": 727, "symmetry": "Ag", "relative_intensity": null, "raman_active": true, "kinetic_energy": "O 96%", "motion": "stretches Ru–O"}, {"frequency_cm-1": 770, "symmetry": "Au", "relative_intensity": 15, "raman_active": false, "kinetic_energy": "O 96%", "motion": "stretches Ru–O"}, {"frequency_cm-1": 772, "symmetry": "Ag", "relative_intensity": null, "raman_active": true, "kinetic_energy": "O 96%", "motion": "stretches Ru–O"}]}, "ground_state": {"method": "r²SCAN", "program": "dft", "energy_above_hull_meV_per_atom": 15, "magnetic_order": "antiferromagnetic", "kind_of_order_is_decided_in_this_method": false}, "notes_on_the_results": {"notes": ["In r²SCAN the gap is under 0.3 eV, so the crystal was relaxed again in PBEsol+U, with a U of 3.5 eV on Ru. These results are for that crystal, and the structure that is given is the one from which it began. The new cell is 0.7% smaller, and its gap on the k-mesh is 0.59 eV.", "The second strongest line, at 619 cm⁻¹, is 89% as strong as the strongest, so a small error could make them change places.", "The Born charges, as means over directions and each element's atoms, are 3.14 for Sr, 5.04 for Ru and −2.31 for O. A line's dipole needn't follow from the mean Born charges, since their principal values run from 2.60 to 3.99 for Sr, from 1.32 to 8.66 for Ru and from −5.40 to −0.21 for O.", "The remaining notes are on the crystal's structure and ground state.", "The magnetic order is undecided, since the lowest states are too close to rank with confidence.", "Against the structure on which the magnetic orders were first compared, the lowest one's relaxation strains the crystal by up to 1.9% and shifts atoms by up to 0.10 Å.", "Without a U, the gap in r²SCAN of a compound with moments on an open d shell can be several times too narrow.", "The ground state leaves out spin–orbit coupling, which is strong on Ru, and can change or remove the moments, and with them the order and any gap."]}, "run_times": {"this_property": ["PBEsol+U single point, 4 runs (54 atoms, spin-polarised): from 16 s (18 k-points) to 82 s (96 k-points) on 16 vCPUs, summing to 2.4 min.", "PBEsol+U search for the lowest filling of the orbitals (54 atoms, 6 k-points, spin-polarised, light settings): 2.0 min on 16 vCPUs (Intel Xeon).", "PBEsol+U relaxation (54 atoms, 36 k-points, spin-polarised, 6 steps): 64 s on 16 vCPUs (Intel Xeon).", "PBEsol+U single point with band energies, 3 runs (54 atoms, 72 k-points, spin-polarised): from 1.7 min (bands at 30 k-points) to 2.8 min (bands at 75 k-points) on 16 vCPUs (Intel Xeon), summing to 6.6 min.", "PBEsol+U DFPT Γ-point phonons, permittivity and Born charges with their ground state (54 atoms, 72 k-points, further k-points of its own for the field's response, spin-polarised): 70 min on 16 vCPUs (AMD EPYC).", "Together these used 22 vCPU-hours."]}}